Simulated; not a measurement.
{"series": "The cleavage of wurtzite crystals on (1 0 -1 0)", "what_changes": "the crystal", "about": "These values are gathered from the members' own records, and the series may have further members that aren't given here. A pair of members is compared in the methods that have both. The methods disagree on it if two put it in opposite orders, each by more than any stated margin, and it's otherwise too close to tell if one is within that margin. Signs are counted likewise. A percentage is null where the mean size is within the margin. Agreement between methods doesn't show that they're right.", "quantities": [{"quantity": "the lowest relaxed work of separation, in J/m²", "methods_and_checks": ["The work of separation is the energy to part the crystal at a cut, per unit area, and so is the sum of the two new faces' energies. The rigid one moves the two sides apart with no atom relaxed, and the traction is its slope with the opening. r²SCAN relaxed a member in VASP 6.6.1 (a patched build), and any other functional is a single point on its structures, strained to its own lattice but for HSE06 and r²SCAN+rVV10. On the cases calculated so far, the main method missed its check against published measurements, most of them taken from abstracts or at second hand: Griffith's toughness was off by 31% (0.18 MPa√m) at the median of 37 measured planes of brittle crystals, and too low in 25, and the order was right in 92% of the pairs whose measurements differ by over 30%. The plane of lowest toughness was one that is seen to cleave most readily in 36 of 47 crystals."], "members": [{"member": "BeO", "r2SCAN": 2.84, "PBEsol": 2.93, "r2SCAN+rVV10": 3.29, "HSE06": 2.64}, {"member": "BN", "r2SCAN": 4.21, "PBEsol": 4.55, "r2SCAN+rVV10": 4.87, "HSE06": 4.37}, {"member": "AlN", "r2SCAN": 4.85, "PBEsol": 4.7, "r2SCAN+rVV10": 5.25, "HSE06": 4.67}, {"member": "SiC", "r2SCAN": 5.23, "PBEsol": 5.14, "r2SCAN+rVV10": 5.69, "HSE06": 5.27}, {"member": "ZnO", "r2SCAN": 2.21, "PBEsol": 1.988, "r2SCAN+rVV10": 2.55, "HSE06": 1.996}, {"member": "ZnS", "r2SCAN": 1.004, "PBEsol": 0.955, "r2SCAN+rVV10": 1.271, "HSE06": 0.867}, {"member": "GaN", "r2SCAN": 3.71, "PBEsol": 3.55, "r2SCAN+rVV10": 4.13, "HSE06": 3.57}, {"member": "GaP", "r2SCAN": 1.564, "PBEsol": 1.516, "r2SCAN+rVV10": 1.84, "HSE06": 1.481}, {"member": "CdSe", "r2SCAN": 0.656, "PBEsol": 0.611, "r2SCAN+rVV10": 0.85, "HSE06": 0.575}, {"member": "InN", "r2SCAN": 2.89, "PBEsol": 2.73, "r2SCAN+rVV10": 3.24, "HSE06": 2.77}, {"member": "InP", "r2SCAN": 1.262, "PBEsol": 1.204, "r2SCAN+rVV10": 1.496, "HSE06": 1.199}], "agreement": {"margin": 0.03, "all methods": {"on_each_member's_sign": {"agree": 11, "disagree": 0}, "on_each_pair's_order": {"agree": 54, "disagree": 1}}, "PBEsol against r2SCAN": {"on_each_member's_sign": {"agree": 11, "disagree": 0}, "on_each_pair's_order": {"agree": 54, "disagree": 1}, "mean_difference": -0.0502, "mean_absolute_difference_as_percent_of_the_mean_size": 4.6, "mean_absolute_difference_in_changes_between_members_as_percent_of_their_mean_size": 8.5}, "r2SCAN+rVV10 against r2SCAN": {"on_each_member's_sign": {"agree": 11, "disagree": 0}, "on_each_pair's_order": {"agree": 54, "disagree": 1}, "mean_difference": 0.368, "mean_absolute_difference_as_percent_of_the_mean_size": 13.3, "mean_absolute_difference_in_changes_between_members_as_percent_of_their_mean_size": 7.9}, "HSE06 against r2SCAN": {"on_each_member's_sign": {"agree": 11, "disagree": 0}, "on_each_pair's_order": {"agree": 55, "disagree": 0}, "mean_difference": -0.0925, "mean_absolute_difference_as_percent_of_the_mean_size": 4.7, "mean_absolute_difference_in_changes_between_members_as_percent_of_their_mean_size": 6.4}}}, {"quantity": "the rigid work of separation, in J/m²", "methods_and_checks": ["The work of separation is the energy to part the crystal at a cut, per unit area, and so is the sum of the two new faces' energies. The rigid one moves the two sides apart with no atom relaxed, and the traction is its slope with the opening. r²SCAN relaxed a member in VASP 6.6.1 (a patched build), and any other functional is a single point on its structures, strained to its own lattice but for HSE06 and r²SCAN+rVV10. On the cases calculated so far, the main method missed its check against published measurements, most of them taken from abstracts or at second hand: Griffith's toughness was off by 31% (0.18 MPa√m) at the median of 37 measured planes of brittle crystals, and too low in 25, and the order was right in 92% of the pairs whose measurements differ by over 30%. The plane of lowest toughness was one that is seen to cleave most readily in 36 of 47 crystals."], "members": [{"member": "BeO", "r2SCAN": 4.85, "PBEsol": 4.69, "r2SCAN+rVV10": 5.27}, {"member": "BN", "r2SCAN": 8.4, "PBEsol": 8.36, "r2SCAN+rVV10": 9.01}, {"member": "AlN", "r2SCAN": 6.01, "PBEsol": 5.67, "r2SCAN+rVV10": 6.37}, {"member": "SiC", "r2SCAN": 6.73, "PBEsol": 6.47, "r2SCAN+rVV10": 7.17}, {"member": "ZnO", "r2SCAN": 2.92, "PBEsol": 2.72, "r2SCAN+rVV10": 3.28}, {"member": "ZnS", "r2SCAN": 1.765, "PBEsol": 1.713, "r2SCAN+rVV10": 2.04}, {"member": "GaN", "r2SCAN": 4.78, "PBEsol": 4.57, "r2SCAN+rVV10": 5.2}, {"member": "GaP", "r2SCAN": 2.54, "PBEsol": 2.43, "r2SCAN+rVV10": 2.81}, {"member": "CdSe", "r2SCAN": 1.176, "PBEsol": 1.141, "r2SCAN+rVV10": 1.382}, {"member": "InN", "r2SCAN": 3.42, "PBEsol": 3.26, "r2SCAN+rVV10": 3.77}, {"member": "InP", "r2SCAN": 2.02, "PBEsol": 1.943, "r2SCAN+rVV10": 2.26}], "agreement": {"margin": 0.03, "all methods": {"on_each_member's_sign": {"agree": 11, "disagree": 0}, "on_each_pair's_order": {"agree": 55, "disagree": 0}}, "PBEsol against r2SCAN": {"on_each_member's_sign": {"agree": 11, "disagree": 0}, "on_each_pair's_order": {"agree": 55, "disagree": 0}, "mean_difference": -0.149, "mean_absolute_difference_as_percent_of_the_mean_size": 3.7, "mean_absolute_difference_in_changes_between_members_as_percent_of_their_mean_size": 4.3}, "r2SCAN+rVV10 against r2SCAN": {"on_each_member's_sign": {"agree": 11, "disagree": 0}, "on_each_pair's_order": {"agree": 55, "disagree": 0}, "mean_difference": 0.359, "mean_absolute_difference_as_percent_of_the_mean_size": 8.9, "mean_absolute_difference_in_changes_between_members_as_percent_of_their_mean_size": 4.8}}}, {"quantity": "the peak of the rigid traction, in GPa", "methods_and_checks": ["The work of separation is the energy to part the crystal at a cut, per unit area, and so is the sum of the two new faces' energies. The rigid one moves the two sides apart with no atom relaxed, and the traction is its slope with the opening. r²SCAN relaxed a member in VASP 6.6.1 (a patched build), and any other functional is a single point on its structures, strained to its own lattice but for HSE06 and r²SCAN+rVV10. On the cases calculated so far, the main method missed its check against published measurements, most of them taken from abstracts or at second hand: Griffith's toughness was off by 31% (0.18 MPa√m) at the median of 37 measured planes of brittle crystals, and too low in 25, and the order was right in 92% of the pairs whose measurements differ by over 30%. The plane of lowest toughness was one that is seen to cleave most readily in 36 of 47 crystals."], "members": [{"member": "BeO", "r2SCAN": 40.9, "PBEsol": 40.2, "r2SCAN+rVV10": 42.1}, {"member": "BN", "r2SCAN": 82.5, "PBEsol": 83.1, "r2SCAN+rVV10": 83.8}, {"member": "AlN", "r2SCAN": 44.5, "PBEsol": 42.1, "r2SCAN+rVV10": 45.4}, {"member": "SiC", "r2SCAN": 54.7, "PBEsol": 53.0, "r2SCAN+rVV10": 55.5}, {"member": "ZnO", "r2SCAN": 23.3, "PBEsol": 22.8, "r2SCAN+rVV10": 24.6}, {"member": "ZnS", "r2SCAN": 12.9, "PBEsol": 13.2, "r2SCAN+rVV10": 13.8}, {"member": "GaN", "r2SCAN": 37.7, "PBEsol": 36.1, "r2SCAN+rVV10": 38.9}, {"member": "GaP", "r2SCAN": 18.6, "PBEsol": 18.1, "r2SCAN+rVV10": 19.3}, {"member": "CdSe", "r2SCAN": 8.24, "PBEsol": 8.4, "r2SCAN+rVV10": 8.9}, {"member": "InN", "r2SCAN": 25.1, "PBEsol": 24.4, "r2SCAN+rVV10": 26.1}, {"member": "InP", "r2SCAN": 13.8, "PBEsol": 13.5, "r2SCAN+rVV10": 14.4}], "agreement": {"margin": 0.3, "all methods": {"on_each_member's_sign": {"agree": 11, "disagree": 0}, "on_each_pair's_order": {"agree": 54, "disagree": 0, "too_close_to_tell": 1}}, "PBEsol against r2SCAN": {"on_each_member's_sign": {"agree": 11, "disagree": 0}, "on_each_pair's_order": {"agree": 54, "disagree": 0, "too_close_to_tell": 1}, "mean_difference": -0.667, "mean_absolute_difference_as_percent_of_the_mean_size": 2.6, "mean_absolute_difference_in_changes_between_members_as_percent_of_their_mean_size": 4.2}, "r2SCAN+rVV10 against r2SCAN": {"on_each_member's_sign": {"agree": 11, "disagree": 0}, "on_each_pair's_order": {"agree": 55, "disagree": 0}, "mean_difference": 0.96, "mean_absolute_difference_as_percent_of_the_mean_size": 2.9, "mean_absolute_difference_in_changes_between_members_as_percent_of_their_mean_size": 1.2}}}, {"quantity": "Griffith's toughness at its least, in MPa√m", "methods_and_checks": ["The work of separation is the energy to part the crystal at a cut, per unit area, and so is the sum of the two new faces' energies. The rigid one moves the two sides apart with no atom relaxed, and the traction is its slope with the opening. r²SCAN relaxed a member in VASP 6.6.1 (a patched build), and any other functional is a single point on its structures, strained to its own lattice but for HSE06 and r²SCAN+rVV10. On the cases calculated so far, the main method missed its check against published measurements, most of them taken from abstracts or at second hand: Griffith's toughness was off by 31% (0.18 MPa√m) at the median of 37 measured planes of brittle crystals, and too low in 25, and the order was right in 92% of the pairs whose measurements differ by over 30%. The plane of lowest toughness was one that is seen to cleave most readily in 36 of 47 crystals."], "members": [{"member": "BeO", "r2SCAN": 1.08}, {"member": "BN", "r2SCAN": 1.95}, {"member": "AlN", "r2SCAN": 1.32}, {"member": "SiC", "r2SCAN": 1.58}, {"member": "ZnO", "r2SCAN": 0.54}, {"member": "ZnS", "r2SCAN": 0.314}, {"member": "GaN", "r2SCAN": 1.06}, {"member": "GaP", "r2SCAN": 0.478}, {"member": "CdSe", "r2SCAN": 0.173}, {"member": "InN", "r2SCAN": 0.69}, {"member": "InP", "r2SCAN": 0.344}]}]}